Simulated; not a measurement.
{"material": "P6₃/mmc WS₂(0001) on R-3m KDyS₂(0001)", "family": "junctions of semiconductors and insulators", "design": {"substrate": "KDyS2", "film": "WS2", "fit": 1}, "method": "One abrupt interface between two stoichiometric slabs in vacuum, at 0 K, with the film strained to the substrate. Indices are on the axes of each space group's standard setting. Each crystal was relaxed beforehand in r²SCAN+rVV10 in VASP. The learned potential PET-MAD ranked its faces and endings, and with D3 chose the arrangement, and but for magnetic metals and some other magnets set the film's thinning and inner displacements and each slab's far face, which DFT holds as they are. r²SCAN+rVV10 in our DFT code (PAW, 480 eV, dipole correction) relaxed up to 6 Å on each side of the interface, and the same atoms of each slab alone, for up to three pairs of endings. The values are those of the pair with the highest work of separation less the cost of its two cuts, which is the potential's less what the bare slabs gain in DFT. Band edges are those of the unstrained bulk crystals in HSE06, plus any spin–orbit shift from r²SCAN in VASP, lined up by the atoms' potentials in each slab's middle, and followed to the interface along any field there.", "check_against_measurements": {"summary": "The valence offsets were compared with published measurements on 103 pairs, whatever face was measured, and the conduction offsets on 40, many of them derived from measured gaps. They were 0.91 and 0.93 eV off (root mean square). Half of the valence offsets were within 0.38 eV, but 19 missed by over 1 eV, and the worst by 3.9 eV. Sorted afterwards, those with a face that is said to be made neutral by a partly filled plane, or with a warning of a field, did no better than predicting no change, and those with a gap of over 6 eV were about 1.2 eV off. The work and the dipole are unchecked. About a fifth of the library was added after this comparison: most of its magnets, ordered alloys and semimetals, every crystal of over 24 atoms, and those with Pr, Nd or a noble gas.", "properties": {"valence offset": {"bar": "missed, with a mean error in a change of 0.92 eV, against a bar of 0.35 and 1.76 for predicting no change", "least_change_taken_as_resolved": "0.95 eV"}, "conduction offset": {"bar": "missed, with a mean error in a change of 0.70 eV, against a bar of 0.35 and 1.42 for predicting no change", "least_change_taken_as_resolved": "0.95 eV"}}}, "known_limit": "Where our DFT code holds a lanthanide's 4f shell in the core, it uses pslibrary's PAW files with an added f projector. That projector was set by agreement with VASP, so a repeat in VASP isn't wholly independent.", "warnings": ["The 4f electrons of Dy are held in the core, as for a trivalent atom, by pslibrary's PAW files with an added f projector that was set by agreement with VASP.", "Nothing tests how far the two crystals would react in time, or whether this interface could be grown. Other faces, endings or oxygen contents can give very different values."], "caution": "Some of these results are doubtful; see the notes after them.", "substrate": {"formula": "KDyS2", "space_group": "R-3m", "lattice_lengths_A": [4.018, 4.018, 21.822], "face": "(0001)", "cells_in_the_ending": 2, "outer_planes_before_relaxing": "K, S₂ at 2.2 Å", "on_the_relaxed_bare_face": "each element's outermost atom lies at a depth of 0.0 Å for K, 1.8 Å for S and 3.3 Å for Dy", "hse06_gap_eV": 3.16, "r2scan_rvv10_gap_without_spin_orbit_coupling_eV": 2.63, "spin_orbit_coupling_included": true, "bare_ionisation_energy_eV": 2.36, "bare_electron_affinity_eV": -0.8}, "film": {"formula": "WS2", "space_group": "P6_3/mmc", "lattice_lengths_A": [3.167, 3.167, 12.419], "face": "(0001)", "cells_in_the_ending": 1, "outer_planes_before_relaxing": "S, W at 1.6 Å", "on_the_relaxed_bare_face": "each element's outermost atom lies at a depth of 0.0 Å for S and 1.6 Å for W", "note": "The lattice lengths are the unstrained crystal's, and the bare levels the strained film's.", "hse06_gap_eV": 1.5, "r2scan_rvv10_gap_without_spin_orbit_coupling_eV": 1.11, "spin_orbit_coupling_included": true, "bare_ionisation_energy_eV": 5.22, "bare_electron_affinity_eV": 3.72}, "fit": "7 cells of WS₂(0001) on 4 of KDyS₂(0001), with [41-50] along [1-210], in 55.9 Å² and 132 atoms; the film is strained by −4.1% and −4.1% in the plane and +2.6% along its normal", "values": {"valence_offset_eV": -0.62, "conduction_offset_eV": -2.28, "work_of_separation_J_per_m2": 0.27, "shortest_distance_across_A": 3.14, "interface_dipole_eV": 2.24, "alignment": "staggered (type II), with the lower conduction edge in WS₂ and the higher valence edge in KDyS₂"}, "standard_errors": {}, "definitions": {"valence_offset_eV": "The film's valence edge less the substrate's.", "conduction_offset_eV": "The film's conduction edge less the substrate's.", "work_of_separation_J_per_m2": "The energy to part the interface into two relaxed slabs, with the film still strained.", "shortest_distance_across_A": "The shortest distance between an atom of the substrate and one of the film.", "interface_dipole_eV": "How far joining raises the film's levels against the substrate's, from where a common vacuum level puts them."}, "search": ["the learned potential PET-MAD, with D3's dispersion, relaxed 32 placings, and has a work of separation of 0.56 J/m² for this one", "KDyS₂(0001) is made neutral by a partly filled outer plane, and ends, before relaxing and in 2 cells of its face, in K, S₂ at 2.2 Å", "WS₂ ends, before relaxing and in one cell of its face, in S, W at 1.6 Å", "the potential has no spin, and was given Y in place of Dy"], "other_endings": [], "bonding": "shortest distance across 3.14 Å (S–K, the film's atom first); contacts within 1.17 times their covalent radii and 0.7 Å of both atoms' shortest: S–K 10.7 per nm² at 3.14–3.46 Å", "structure": {"cell_A": [[-8.037, 0.0, 0.0], [4.018, -6.96, 0.0], [0.0, 0.0, 60.48]], "symbols": "K S S Dy Dy S S K K S S Dy Dy S S K K S S Dy Dy S S K K S S Dy Dy S S K K S S Dy Dy S S K K S S Dy Dy S S K S W S S W S S W S S W S S W S S W S S W S S W S S W S S W S S W S S W S S W S S W S S W S S W S S W S S W S S W S S W S S W S S W S S W S S W S S W S S W S S W S S W S", "substrate_atoms": 48, "positions_from_the_learned_potential_A": [[-2.04, -3.5, 7.18], [-4.01, -4.64, 9.06], [-2.02, -1.16, 9.02], [0.01, -2.31, 10.5], [-4.04, -2.33, 10.55], [-1.99, -3.47, 12.02], [-0.02, -0.01, 12.02], [-2.01, -1.16, 14.15], [-4.02, -4.64, 14.15], [-4.02, -2.32, 16.3], [-0.0, -2.32, 16.3], [-0.0, -0.0, 17.78], [-2.01, -3.48, 17.78], [-2.01, -1.16, 19.27], [-4.02, -4.64, 19.27], [0.0, -2.32, 21.42], [-4.02, -2.32, 21.42], [-2.02, -3.49, 23.48], [-4.0, -6.95, 23.49], [-4.03, -4.65, 25.05], [-2.0, -1.15, 25.0], [-0.03, -2.33, 26.47], [-4.02, -2.31, 26.48], [-2.08, -3.48, 28.44], [-4.04, -0.02, 7.18], [-6.02, -1.16, 9.06], [-0.01, -4.64, 9.02], [2.02, -5.79, 10.5], [-2.03, -5.81, 10.55], [0.01, -6.95, 12.02], [1.99, -3.49, 12.02], [0.0, -4.64, 14.15], [-6.03, -1.16, 14.15], [-2.01, -5.8, 16.3], [2.01, -5.8, 16.3], [2.01, -3.48, 17.78], [-4.02, -0.0, 17.78], [0.0, -4.64, 19.27], [-6.03, -1.16, 19.27], [2.01, -5.8, 21.42], [-2.01, -5.8, 21.42], [-4.04, -0.01, 23.49], [-6.02, -3.47, 23.5], [-6.06, -1.17, 25.07], [0.01, -4.63, 25.01], [2.01, -5.8, 26.43], [-2.0, -5.8, 26.5], [0.13, -6.96, 28.41], [-4.07, -3.04, 53.3], [-5.79, -2.71, 51.69], [-4.07, -3.04, 50.08], [-5.79, -2.71, 47.01], [-4.07, -3.04, 45.4], [-5.79, -2.71, 43.8], [-4.06, -3.05, 40.64], [-5.79, -2.72, 39.03], [-4.06, -3.05, 37.42], [-5.79, -2.71, 34.36], [-4.08, -3.04, 32.74], [-5.8, -2.71, 31.12], [-1.2, -2.04, 53.3], [-2.92, -1.71, 51.69], [-1.2, -2.04, 50.08], [-2.92, -1.72, 47.01], [-1.2, -2.05, 45.4], [-2.92, -1.72, 43.8], [-1.19, -2.06, 40.64], [-2.92, -1.72, 39.03], [-1.19, -2.06, 37.42], [-2.93, -1.71, 34.35], [-1.2, -2.04, 32.74], [-2.93, -1.71, 31.14], [-3.49, -0.05, 53.3], [-1.2, -6.68, 51.69], [-3.49, -0.06, 50.08], [-1.19, -6.69, 47.01], [-3.49, -0.06, 45.4], [-1.19, -6.69, 43.8], [-3.49, -0.07, 40.64], [-1.19, -6.7, 39.03], [-3.49, -0.07, 37.42], [-1.21, -6.69, 34.35], [-3.5, -0.05, 32.74], [-1.22, -6.68, 31.16], [-6.36, -1.05, 53.3], [-0.05, -0.72, 51.69], [-6.36, -1.05, 50.08], [-0.05, -0.72, 47.01], [-6.36, -1.06, 45.4], [-0.05, -0.72, 43.8], [-6.36, -1.06, 40.64], [-0.04, -0.73, 39.03], [-6.36, -1.06, 37.42], [-0.06, -0.72, 34.36], [-6.38, -1.06, 32.74], [-0.05, -0.72, 31.12], [3.4, -6.02, 53.3], [1.67, -5.69, 51.69], [3.4, -6.02, 50.08], [1.68, -5.69, 47.01], [3.4, -6.03, 45.4], [1.68, -5.7, 43.8], [3.4, -6.03, 40.64], [1.68, -5.7, 39.03], [3.4, -6.03, 37.42], [1.67, -5.7, 34.35], [3.39, -6.03, 32.74], [1.67, -5.69, 31.13], [1.1, -4.03, 53.3], [-0.62, -3.7, 51.69], [1.1, -4.03, 50.08], [-0.62, -3.71, 47.01], [1.1, -4.04, 45.4], [-0.62, -3.71, 43.8], [1.1, -4.04, 40.64], [-0.62, -3.71, 39.03], [1.1, -4.04, 37.42], [-0.63, -3.7, 34.35], [1.1, -4.04, 32.75], [-0.61, -3.71, 31.15], [-1.77, -5.03, 53.3], [-3.49, -4.7, 51.69], [-1.77, -5.03, 50.08], [-3.49, -4.7, 47.01], [-1.77, -5.03, 45.4], [-3.49, -4.7, 43.8], [-1.77, -5.04, 40.64], [-3.49, -4.71, 39.03], [-1.77, -5.04, 37.42], [-3.51, -4.7, 34.35], [-1.78, -5.03, 32.75], [-3.5, -4.7, 31.14]], "relaxed_positions_A": [[-2.04, -3.5, 7.18], [-4.01, -4.64, 9.06], [-2.02, -1.16, 9.02], [0.01, -2.31, 10.5], [-4.04, -2.33, 10.55], [-1.99, -3.47, 12.02], [-0.02, -0.01, 12.02], [-2.01, -1.16, 14.15], [-4.02, -4.64, 14.15], [-4.02, -2.32, 16.3], [0.0, -2.32, 16.3], [0.0, 0.0, 17.78], [-2.01, -3.48, 17.78], [-2.01, -1.16, 19.27], [-4.02, -4.64, 19.27], [0.0, -2.32, 21.42], [-4.02, -2.32, 21.42], [-2.01, -3.49, 23.54], [-4.0, -6.96, 23.54], [-4.03, -4.65, 25.05], [-1.99, -1.15, 25.01], [-0.01, -2.33, 26.5], [-4.02, -2.32, 26.49], [-2.06, -3.49, 28.37], [-4.04, -0.02, 7.18], [-6.02, -1.16, 9.06], [-0.01, -4.64, 9.02], [2.02, -5.79, 10.5], [-2.03, -5.81, 10.55], [0.01, -6.95, 12.02], [1.99, -3.49, 12.02], [0.0, -4.64, 14.15], [-6.03, -1.16, 14.15], [-2.01, -5.8, 16.3], [2.01, -5.8, 16.3], [2.01, -3.48, 17.78], [-4.02, 0.0, 17.78], [0.0, -4.64, 19.27], [-6.03, -1.16, 19.27], [2.01, -5.8, 21.42], [-2.01, -5.8, 21.42], [-4.03, -0.01, 23.55], [-6.01, -3.47, 23.54], [-6.05, -1.17, 25.06], [0.02, -4.63, 25.02], [2.03, -5.8, 26.47], [-2.0, -5.8, 26.51], [0.1, -6.95, 28.36], [-4.08, -3.02, 53.42], [-5.8, -2.69, 51.81], [-4.08, -3.03, 50.2], [-5.8, -2.7, 47.13], [-4.08, -3.03, 45.52], [-5.8, -2.7, 43.91], [-4.08, -3.04, 40.75], [-5.8, -2.71, 39.15], [-4.08, -3.04, 37.54], [-5.8, -2.71, 34.41], [-4.09, -3.04, 32.79], [-5.81, -2.71, 31.18], [-1.21, -2.03, 53.42], [-2.93, -1.7, 51.81], [-1.21, -2.03, 50.2], [-2.93, -1.7, 47.13], [-1.21, -2.04, 45.52], [-2.93, -1.71, 43.91], [-1.21, -2.04, 40.75], [-2.93, -1.71, 39.15], [-1.21, -2.04, 37.54], [-2.94, -1.71, 34.41], [-1.21, -2.04, 32.8], [-2.94, -1.71, 31.18], [-3.51, -0.04, 53.42], [-1.21, -6.67, 51.81], [-3.51, -0.04, 50.2], [-1.21, -6.68, 47.13], [-3.51, -0.05, 45.52], [-1.21, -6.68, 43.91], [-3.51, -0.05, 40.75], [-1.21, -6.68, 39.15], [-3.51, -0.05, 37.54], [-1.21, -6.69, 34.41], [-3.51, -0.05, 32.8], [-1.23, -6.68, 31.2], [-6.38, -1.04, 53.42], [-0.06, -0.71, 51.81], [-6.38, -1.04, 50.2], [-0.06, -0.71, 47.13], [-6.38, -1.04, 45.52], [-0.06, -0.71, 43.91], [-6.38, -1.05, 40.75], [-0.06, -0.72, 39.15], [-6.38, -1.05, 37.54], [-0.07, -0.72, 34.41], [-6.39, -1.06, 32.8], [-0.06, -0.72, 31.17], [3.38, -6.01, 53.42], [1.66, -5.68, 51.81], [3.38, -6.01, 50.2], [1.66, -5.68, 47.13], [3.38, -6.01, 45.52], [1.66, -5.68, 43.91], [3.38, -6.02, 40.75], [1.66, -5.69, 39.15], [3.38, -6.02, 37.54], [1.66, -5.69, 34.41], [3.38, -6.03, 32.79], [1.66, -5.69, 31.18], [1.08, -4.02, 53.42], [-0.64, -3.69, 51.81], [1.08, -4.02, 50.2], [-0.64, -3.69, 47.13], [1.08, -4.03, 45.52], [-0.64, -3.69, 43.91], [1.09, -4.03, 40.75], [-0.63, -3.7, 39.15], [1.09, -4.03, 37.54], [-0.64, -3.7, 34.41], [1.09, -4.03, 32.8], [-0.63, -3.71, 31.2], [-1.79, -5.01, 53.42], [-3.51, -4.68, 51.81], [-1.79, -5.01, 50.2], [-3.51, -4.69, 47.13], [-1.79, -5.02, 45.52], [-3.51, -4.69, 43.91], [-1.78, -5.03, 40.75], [-3.5, -4.69, 39.15], [-1.78, -5.03, 37.54], [-3.51, -4.7, 34.41], [-1.79, -5.02, 32.8], [-3.51, -4.7, 31.18]], "largest_force_eV_per_A": 0.024}, "notes_on_the_results": {"warnings": ["KDyS₂'s bare levels, and so the dipole, are those of its partly filled plane, and may be far from a real surface's. So may the line-up, where the crystals hardly bond.", "In the slab of WS₂, the elements' potentials have shifted from the bulk's by amounts that differ by 0.27 eV, and their mean places its edges.", "The joined cell has next to no gap in r²SCAN, so the offsets depend on how the states there are filled."]}, "run_times": ["structure search with the learned potential PET-MAD and D3 (132 atoms): 196 s on 16 vCPUs (AMD EPYC).", "r²SCAN+rVV10 potentials and edges of a bulk crystal in our DFT code, 2 runs (4 to 6 atoms): 7 s each on 16 vCPUs (AMD EPYC).", "HSE06 band edges of a bulk crystal in our DFT code (4 atoms): 57 s on 16 vCPUs (AMD EPYC).", "HSE06 band edges of a bulk crystal in our DFT code (6 atoms): 10 s on 16 vCPUs (AMD EPYC).", "r²SCAN+rVV10 relaxation of a slab in our DFT code, 3 runs (48 to 132 atoms): 30 to 352 s each on 16 vCPUs (AMD EPYC, Intel Xeon).", "r²SCAN+rVV10 single point of a slab in our DFT code, 3 runs (48 to 132 atoms): 63 to 345 s each on 16 vCPUs (AMD EPYC, Intel Xeon)."]}